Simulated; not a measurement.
{"series": "Pairs of P on a site of Si with a defect on a site of Si in β-Si3N4, at the charge +1", "what_changes": "the partner", "about": "These values are gathered from the members' own records, and the series may have further members that aren't given here. A pair of members is compared in the methods that have both. The methods disagree on it if two put it in opposite orders, each by more than any stated margin, and it's otherwise too close to tell if one is within that margin. Signs are counted likewise. A percentage is null where the mean size is within the margin. Agreement between methods doesn't show that they're right.", "quantities": [{"quantity": "the relaxation volume with the Fermi level tied to the conduction band's edge, in Å³", "methods_and_checks": ["Plane-wave PAW DFT, from supercells' stresses, with each method on its own lattice. Against measurements, and as a share of their mean size, HSE06 missed the volumes of 12 dopants in Si, Ge, GaAs and diamond by 20% on average, the pressure shifts of 16 levels in Si, Ge, GaAs and InP by 19%, and the traceless dipoles of 6 defects in Si and diamond by 26%, with every clear sign right. Most of those levels' shifts are largely the band's own. No other host was checked, and so no oxide or nitride."], "members": [{"member": "B on a site of Si", "HSE06": -7.6, "DD-r²SCAN": -7.1, "r²SCAN": -7.5}, {"member": "C on a site of Si", "HSE06": -5.7, "DD-r²SCAN": -5.6, "r²SCAN": -5.5}, {"member": "Ge on a site of Si", "HSE06": 3.2, "DD-r²SCAN": 3.1, "r²SCAN": 3.4}, {"member": "Hf on a site of Si", "HSE06": 11.0, "DD-r²SCAN": 11.0, "r²SCAN": 11.2}, {"member": "Mg on a site of Si", "HSE06": 8.9, "DD-r²SCAN": 8.9, "r²SCAN": 8.8}, {"member": "Ti on a site of Si", "HSE06": 5.8, "DD-r²SCAN": 5.9, "r²SCAN": 6.1}], "agreement": {"margin": 0.7, "all methods": {"on_each_member's_sign": {"agree": 6, "disagree": 0}, "on_each_pair's_order": {"agree": 15, "disagree": 0}}, "DD-r²SCAN against HSE06": {"on_each_member's_sign": {"agree": 6, "disagree": 0}, "on_each_pair's_order": {"agree": 15, "disagree": 0}, "mean_difference": 0.1, "mean_absolute_difference_as_percent_of_the_mean_size": 1.9, "mean_absolute_difference_in_changes_between_members_as_percent_of_their_mean_size": 2.4}, "r²SCAN against HSE06": {"on_each_member's_sign": {"agree": 6, "disagree": 0}, "on_each_pair's_order": {"agree": 15, "disagree": 0}, "mean_difference": 0.15, "mean_absolute_difference_as_percent_of_the_mean_size": 2.6, "mean_absolute_difference_in_changes_between_members_as_percent_of_their_mean_size": 1.6}}}]}